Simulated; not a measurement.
{"formula": "SrNi2S4", "space_group": "P2_1/m", "property": "core-level binding energy in X-ray photoemission", "of": {"line": "S 2p3/2"}, "method": {"name": "HSE06 without the valence electrons' spin–orbit coupling, with a core electron taken out of one atom in a supercell of 56 atoms, and the valence electrons relaxed (ΔSCF)", "program": "dft", "known_error": "In our tests without moments, this calculation in HSE06 missed 25 measured lines of B to Ti by 0.45 eV on average, mostly on the low side."}, "notes": ["The hole leaves the supercell charged. The DFT code adds 0.19 eV for its periodic images, with the electrons' permittivity of 8.4 to 12.8 that it gives in r²SCAN.", "Counted from the valence band's top, an energy tells as much of that top as of the atom's charge, and a spectrum that is counted from the Fermi level would lie higher.", "The sites of S are numbered as the structure lists them, and a value without a site is the mean over its atoms.", "The energies are the calculation's own, with no measured line to set their scale. In the supercell, the DFT code's search for a lower state of the electrons was off. Satellites, vibrations and surfaces are left out."], "values": {"binding_energy_from_the_valence_band_top_eV": 160.66, "binding_energy_from_the_valence_band_top_by_site_eV": {"S1": 161.53, "S2": 160.47, "S3": 160.31}, "counted_from": "the valence band's top"}, "structure": {"cell": {"a": 6.291, "b": 6.437, "c": 6.968, "beta": 107.98}, "sites": [["Sr", "2e", 0.2984, 0.25, 0.5007], ["Ni", "2a", 0, 0, 0], ["Ni", "2e", 0.5159, 0.25, 0.0066], ["S", "2e", 0.0369, 0.25, 0.7966], ["S", "2e", 0.8018, 0.25, 0.5048], ["S", "4f", 0.3636, 0.0065, 0.1384]], "relaxed_in": "r²SCAN", "starting_structure": "a guess, made by putting other elements into a known structure and scaling its cell"}, "ground_state": {"method": "r²SCAN", "program": "dft", "energy_above_hull_meV_per_atom": 86, "magnetic_order": "none"}, "notes_on_the_results": {"notes": ["The same calculation in plain r²SCAN gives a mean of 163.35 eV. Part of that difference is the core's own, and alike in all of the element's crystals.", "The remaining notes are on the crystal's structure and ground state.", "At its size, the gap in r²SCAN is typically 20 to 40% too narrow, by our tests, and can be under half the real one."]}, "run_times": {"this_property": ["HSE06 single point (14 atoms, 36 k-points): 52 s on 16 vCPUs (Intel Xeon).", "r²SCAN DFPT permittivity and Born charges with their ground state (14 atoms, 120 k-points, further k-points of its own for the field's response): 61 s on 16 vCPUs (Intel Xeon).", "pydefect, image-charge correction: 1 s on 4 vCPUs (AMD EPYC).", "HSE06 ΔSCF core-level binding energy from a ground state and a spin-polarised core-hole run, 3 runs (56 atoms, 9 k-points): 38 min to 2.9 h each on 32 vCPUs (Intel Xeon), summing to 4.9 h.", "r²SCAN single point (14 atoms, 36 k-points): 9 s on 4 vCPUs (Intel Xeon).", "r²SCAN ΔSCF core-level binding energy from a ground state and a spin-polarised core-hole run, 3 runs (56 atoms, 9 k-points): 3.9 to 4.6 min each on 16 vCPUs (Intel Xeon), summing to 13 min.", "Together these used 160 vCPU-hours."]}}